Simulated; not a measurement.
{"material": "P4/mmm TiAlN₂(001) [rock salt (100)] on Fm-3m PbSe(100)", "family": "metals on semiconductors and insulators", "design": {"substrate": "PbSe", "film": "TiAlN2", "fit": 1}, "method": "One abrupt interface between two stoichiometric slabs in vacuum, at 0 K, with the film strained to the substrate. Indices are on the axes of each space group's standard setting. Each crystal was relaxed beforehand in r²SCAN+rVV10 in VASP. The learned potential PET-MAD ranked its faces and endings, and with D3 chose the arrangement, and but for magnetic metals and some other magnets set the film's thinning and inner displacements and each slab's far face, which DFT holds as they are. r²SCAN+rVV10 in our DFT code (PAW, 480 eV, dipole correction) relaxed up to 6 Å on each side of the interface, and the same atoms of each slab alone, for up to three pairs of endings. The values are those of the pair with the highest work of separation less the cost of its two cuts, which is the potential's less what the bare slabs gain in DFT. Band edges are those of the unstrained bulk crystals in HSE06, plus any spin–orbit shift, lined up by the atoms' potentials in each slab's middle, and followed to the interface along any field there. The spin–orbit shifts of PbSe are HSE06's own, on that build. They're how far the whole zone's edges move, against the mean potential, when the coupling is turned on.", "check_against_measurements": {"summary": "The barriers were compared with published measurements on 249 pairs, whatever face was measured and with a pair's two barriers related by its measured gap, and were 0.45 eV off for electrons and 0.53 for holes (root mean square), with the largest misses on wide gaps. Their differences between two substrates under one metal beat predicting none, though for electrons only narrowly without the gaps of over 5 eV, but those between two metals on one substrate didn't: they were 0.44 eV off against 0.38, though 70% of those measured at 0.2 eV or more had the right sign. The works were compared with those of 62 pairs, mostly from liquid drops on ceramics or glass and then raised by 28% (the median by which the solid metals' calculated surface energies exceed their liquids' measured surface tensions), and were 0.76 J/m² too high on average, most of all on nitrides, SiC and diamond, and their differences were worse than predicting none (1.04 against 0.54 J/m²). The dipole is unchecked. Where two metals' barriers were calculated to differ by 0.65 eV or more, the measured difference was typically a third of that, so a ranking of metals is the calculation's, and may not hold in real contacts. The 25 electron barriers that were calculated at 0.6 eV or less, with 1.5 eV or more for holes, were 0.5 eV too low on average. About a fifth of the library was added after this comparison: most of its magnets, ordered alloys and semimetals, every crystal of over 24 atoms, and those with Pr, Nd or a noble gas. Eleven electron barriers with those metals, seven of them Cr's, were then 0.77 eV off, or 0.43 without Cr on BN, which was 2.2 eV too low. Three more were stopped unfinished.", "properties": {"electron barrier": {"bar": "missed, with an error in a change of substrate of 0.63 eV, against a bar of 0.40 and 1.31 for predicting no change", "least_change_taken_as_resolved": "0.65 eV"}, "hole barrier": {"bar": "missed, with an error in a change of substrate of 0.80 eV, against a bar of 0.40 and 1.71 for predicting no change", "least_change_taken_as_resolved": "0.8 eV"}}, "failed": {"a barrier's change between two metals on one substrate": "an error of 0.44 eV, against a bar of 0.40 and 0.38 for predicting no change", "work of separation": "an error in a change of 1.04 J/m², against a bar of 0.45 and 0.54 for predicting no change"}}, "known_limit": "Against measurements of liquid metals on crystals with a gap, this method's works of separation did worse than predicting no change. They are those of ideal, clean faces, and can be many times the measured ones, above all on diamond, SiC and nitrides. Our DFT code often warns that a k-mesh, which is shifted off Γ, lacks the crystal's symmetry. For 107 bulk crystals with that warning, the HSE06 gaps were within 0.1 eV of VASP's. Its effect on the slabs is untested.", "warnings": ["Under this face, TiAlN₂'s ordered cell has planes with unlike shares of Al and Ti, where a random alloy's are alike. So its bare levels and the values belong to this ordering and ending, and needn't be the alloy's.", "TiAlN₂ is a small ordered cell, which stands for a crystal whose mixed atoms are usually disordered.", "Nothing tests how far the two crystals would react in time, or whether this interface could be grown. Other faces, endings or oxygen contents can give very different values."], "caution": "Some of these results are doubtful; see the notes after them.", "substrate": {"formula": "PbSe", "space_group": "Fm-3m", "lattice_lengths_A": [6.145, 6.145, 6.145], "face": "(100)", "cells_in_the_ending": 1, "outer_planes_before_relaxing": "PbSe, PbSe at 3.1 Å", "on_the_relaxed_bare_face": "each element's outermost atom lies at a depth of 0.0 Å for Se and 0.0 Å for Pb", "hse06_gap_eV": 0.15, "r2scan_rvv10_gap_without_spin_orbit_coupling_eV": 0.57, "spin_orbit_coupling_included": true, "bare_ionisation_energy_eV": 4.46, "bare_electron_affinity_eV": 4.3}, "film": {"formula": "TiAlN2", "space_group": "P4/mmm", "lattice_lengths_A": [2.923, 2.923, 4.207], "face": "(001)", "cells_in_the_ending": 1, "outer_planes_before_relaxing": "TiN, AlN at 2.1 Å", "on_the_relaxed_bare_face": "each element's outermost atom lies at a depth of 0.0 Å for N, 0.0 Å for Ti and 2.1 Å for Al", "note": "The lattice lengths are the unstrained crystal's, and the bare levels the strained film's.", "bare_work_function_eV": 1.61}, "fit": "9 cells of TiAlN₂(001) on 4 of PbSe(100), with [010] along [011], in 75.5 Å² and 172 atoms; the film is strained by −0.9% and −0.9% in the plane and +1.0% along its normal", "values": {"electron_barrier_eV": null, "hole_barrier_eV": null, "work_of_separation_J_per_m2": 0.99, "shortest_distance_across_A": 2.81, "interface_dipole_eV": null}, "standard_errors": {"electron_barrier_eV": null, "hole_barrier_eV": null, "interface_dipole_eV": null}, "definitions": {"electron_barrier_eV": "The substrate's conduction edge less the Fermi level.", "hole_barrier_eV": "The Fermi level less the substrate's valence edge.", "work_of_separation_J_per_m2": "The energy to part the interface into two relaxed slabs, with the film still strained.", "shortest_distance_across_A": "The shortest distance between an atom of the substrate and one of the film.", "interface_dipole_eV": "How far joining raises the film's levels against the substrate's, from where a common vacuum level puts them.", "standard_errors": "Rough allowances for tied endings, a field in a slab, charge in r²SCAN's bands or a semimetal's gap on the k-mesh. They aren't statistical, and leave out the method's own error."}, "search": ["the learned potential PET-MAD, with D3's dispersion, relaxed 32 placings of 2 pairs of endings, and has a work of separation of 1.00 J/m² for this one", "PbSe ends, before relaxing and in one cell of its face, in PbSe, PbSe at 3.1 Å", "TiAlN₂ ends, before relaxing and in one cell of its face, in TiN, AlN at 2.1 Å", "TiAlN₂'s indices are on its ordered cell's axes, and its (001) is the (100) face of its parent rock salt"], "other_endings": null, "bonding": "shortest distance across 2.81 Å (Ti–Se, the film's atom first); contacts within 1.17 times their covalent radii and 0.7 Å of both atoms' shortest: Ti–Se 5.3 per nm² at 2.81–2.82 Å, Ti–Pb 6.6 per nm² at 2.95–3.43 Å", "structure": {"cell_A": [[8.69, 0.0, 0.0], [0.0, 8.69, 0.0], [0.0, 0.0, 48.0]], "symbols": "Pb Se Pb Se Pb Se Pb Se Pb Se Pb Se Pb Se Pb Se Pb Se Pb Se Pb Se Pb Se Pb Se Pb Se Pb Se Pb Se Pb Se Pb Se Pb Se Pb Se Pb Se Pb Se Pb Se Pb Se Pb Se Pb Se Pb Se Pb Se Pb Se Pb Se Pb Se Pb Se Al N Ti N Al N Ti N Al N Ti N Al N Ti N Al N Ti N Al N Ti N Al N Ti N Al N Ti N Al N Ti N Al N Ti N Al N Ti N Al N Ti N Al N Ti N Al N Ti N Al N Ti N Al N Ti N Al N Ti N Al N Ti N Al N Ti N Al N Ti N Al N Ti N Al N Ti N Al N Ti N Al N Ti N Al N Ti N Al N Ti N Al N Ti N", "substrate_atoms": 64, "positions_from_the_learned_potential_A": [[2.17, 2.17, 6.55], [8.69, 8.68, 6.53], [8.69, 8.69, 9.43], [2.17, 2.17, 9.43], [2.17, 2.17, 12.63], [0.0, 0.0, 12.63], [0.0, 0.0, 15.71], [2.17, 2.17, 15.71], [2.17, 2.17, 18.78], [0.0, 0.0, 18.78], [0.0, 0.0, 21.85], [2.17, 2.17, 21.85], [2.16, 2.17, 24.91], [8.69, 8.68, 24.88], [8.68, 8.68, 27.76], [2.1, 2.09, 28.02], [2.17, 6.52, 6.55], [8.69, 4.34, 6.53], [8.69, 4.34, 9.43], [2.17, 6.51, 9.43], [2.17, 6.52, 12.63], [0.0, 4.35, 12.63], [0.0, 4.35, 15.71], [2.17, 6.52, 15.71], [2.17, 6.52, 18.78], [0.0, 4.35, 18.78], [0.0, 4.35, 21.85], [2.17, 6.52, 21.85], [2.16, 6.51, 24.91], [8.68, 4.34, 25.04], [8.68, 4.34, 27.87], [2.1, 6.56, 28.02], [6.51, 2.17, 6.55], [4.34, 8.68, 6.53], [4.34, 8.69, 9.43], [6.51, 2.17, 9.43], [6.52, 2.17, 12.63], [4.35, 0.0, 12.63], [4.35, 0.0, 15.71], [6.52, 2.17, 15.71], [6.52, 2.17, 18.78], [4.35, 0.0, 18.78], [4.35, 0.0, 21.85], [6.52, 2.17, 21.85], [6.51, 2.17, 24.91], [4.34, 8.68, 25.04], [4.34, 8.68, 27.87], [6.57, 2.1, 28.02], [6.51, 6.52, 6.55], [4.34, 4.34, 6.53], [4.34, 4.34, 9.43], [6.51, 6.51, 9.43], [6.52, 6.52, 12.63], [4.35, 4.35, 12.63], [4.35, 4.35, 15.71], [6.52, 6.52, 15.71], [6.52, 6.52, 18.78], [4.35, 4.35, 18.78], [4.35, 4.35, 21.85], [6.52, 6.52, 21.85], [6.51, 6.51, 24.91], [4.34, 4.33, 25.15], [4.34, 4.34, 28.04], [6.56, 6.56, 28.02], [8.68, 2.89, 41.39], [1.44, 1.44, 41.47], [1.44, 1.44, 39.3], [8.68, 2.89, 39.29], [8.68, 2.89, 37.2], [1.44, 1.44, 37.2], [1.43, 1.43, 35.1], [8.68, 2.88, 35.11], [8.68, 2.87, 32.99], [1.43, 1.43, 33.0], [1.46, 1.46, 30.86], [8.68, 2.89, 30.97], [2.89, 2.89, 41.39], [4.33, 1.44, 41.47], [4.34, 1.44, 39.3], [2.89, 2.89, 39.29], [2.89, 2.89, 37.2], [4.34, 1.44, 37.2], [4.34, 1.43, 35.11], [2.89, 2.88, 35.11], [2.88, 2.87, 33.03], [4.34, 1.42, 33.03], [4.34, 1.45, 31.0], [2.9, 2.9, 31.05], [5.79, 2.89, 41.39], [7.23, 1.44, 41.47], [7.24, 1.44, 39.3], [5.79, 2.89, 39.29], [5.79, 2.89, 37.2], [7.24, 1.44, 37.2], [7.24, 1.43, 35.1], [5.79, 2.88, 35.11], [5.8, 2.88, 33.03], [7.24, 1.43, 33.0], [7.22, 1.46, 30.87], [5.77, 2.9, 31.05], [8.68, 8.68, 41.39], [1.44, 7.23, 41.47], [1.44, 7.23, 39.3], [8.68, 8.68, 39.29], [8.68, 8.68, 37.2], [1.44, 7.23, 37.2], [1.43, 7.24, 35.1], [8.68, 8.68, 35.12], [8.68, 8.68, 32.94], [1.43, 7.24, 33.0], [1.45, 7.21, 30.87], [8.68, 8.68, 30.88], [2.89, 8.68, 41.39], [4.33, 7.23, 41.47], [4.34, 7.23, 39.3], [2.89, 8.68, 39.29], [2.89, 8.68, 37.2], [4.34, 7.23, 37.2], [4.34, 7.24, 35.11], [2.89, 8.68, 35.11], [2.87, 8.68, 32.99], [4.34, 7.24, 33.03], [4.33, 7.22, 31.0], [2.89, 8.68, 30.97], [5.79, 8.68, 41.39], [7.23, 7.23, 41.47], [7.24, 7.23, 39.3], [5.79, 8.68, 39.29], [5.79, 8.68, 37.2], [7.24, 7.23, 37.2], [7.24, 7.24, 35.1], [5.79, 8.68, 35.11], [5.81, 8.68, 32.99], [7.24, 7.24, 33.0], [7.21, 7.21, 30.87], [5.78, 8.68, 30.97], [8.68, 5.78, 41.39], [1.44, 4.33, 41.47], [1.44, 4.33, 39.3], [8.68, 5.78, 39.29], [8.68, 5.78, 37.2], [1.44, 4.33, 37.2], [1.43, 4.33, 35.11], [8.68, 5.79, 35.11], [8.68, 5.81, 32.99], [1.43, 4.34, 33.03], [1.45, 4.33, 31.0], [8.68, 5.78, 30.97], [2.89, 5.78, 41.39], [4.33, 4.33, 41.47], [4.34, 4.33, 39.3], [2.89, 5.78, 39.29], [2.89, 5.78, 37.2], [4.34, 4.33, 37.2], [4.34, 4.33, 35.11], [2.89, 5.79, 35.11], [2.88, 5.8, 33.03], [4.34, 4.34, 33.07], [4.34, 4.33, 31.06], [2.9, 5.77, 31.05], [5.79, 5.78, 41.39], [7.23, 4.33, 41.47], [7.24, 4.33, 39.3], [5.79, 5.78, 39.29], [5.79, 5.78, 37.2], [7.24, 4.33, 37.2], [7.24, 4.33, 35.11], [5.79, 5.79, 35.11], [5.8, 5.8, 33.03], [7.25, 4.33, 33.03], [7.22, 4.33, 31.0], [5.77, 5.77, 31.05]], "relaxed_positions_A": [[2.17, 2.17, 6.55], [8.69, 8.68, 6.53], [8.69, 8.69, 9.43], [2.17, 2.17, 9.43], [2.17, 2.17, 12.63], [0.0, 0.0, 12.63], [0.0, 0.0, 15.71], [2.17, 2.17, 15.71], [2.17, 2.17, 18.78], [0.0, 0.0, 18.78], [0.0, 0.0, 21.85], [2.17, 2.17, 21.85], [2.19, 2.19, 24.87], [8.69, 8.69, 24.86], [8.68, 8.68, 27.77], [2.1, 2.11, 28.14], [2.17, 6.52, 6.55], [8.69, 4.34, 6.53], [8.69, 4.34, 9.43], [2.17, 6.51, 9.43], [2.17, 6.52, 12.63], [0.0, 4.35, 12.63], [0.0, 4.35, 15.71], [2.17, 6.52, 15.71], [2.17, 6.52, 18.78], [0.0, 4.35, 18.78], [0.0, 4.35, 21.85], [2.17, 6.52, 21.85], [2.19, 6.49, 24.87], [8.69, 4.34, 24.97], [8.68, 4.34, 27.85], [2.1, 6.56, 28.14], [6.51, 2.17, 6.55], [4.34, 8.68, 6.53], [4.34, 8.69, 9.43], [6.51, 2.17, 9.43], [6.52, 2.17, 12.63], [4.35, 0.0, 12.63], [4.35, 0.0, 15.71], [6.52, 2.17, 15.71], [6.52, 2.17, 18.78], [4.35, 0.0, 18.78], [4.35, 0.0, 21.85], [6.52, 2.17, 21.85], [6.49, 2.19, 24.87], [4.34, 8.69, 24.97], [4.34, 8.68, 27.85], [6.56, 2.1, 28.14], [6.51, 6.52, 6.55], [4.34, 4.34, 6.53], [4.34, 4.34, 9.43], [6.51, 6.51, 9.43], [6.52, 6.52, 12.63], [4.35, 4.35, 12.63], [4.35, 4.35, 15.71], [6.52, 6.52, 15.71], [6.52, 6.52, 18.78], [4.35, 4.35, 18.78], [4.35, 4.35, 21.85], [6.52, 6.52, 21.85], [6.49, 6.49, 24.87], [4.34, 4.34, 24.8], [4.33, 4.33, 28.03], [6.56, 6.56, 28.14], [8.68, 2.89, 41.44], [1.44, 1.44, 41.53], [1.44, 1.44, 39.35], [8.68, 2.88, 39.35], [8.68, 2.88, 37.26], [1.44, 1.44, 37.26], [1.43, 1.42, 35.13], [8.68, 2.88, 35.16], [8.68, 2.86, 32.99], [1.43, 1.42, 33.02], [1.46, 1.46, 30.8], [8.68, 2.88, 30.96], [2.89, 2.89, 41.44], [4.33, 1.44, 41.53], [4.34, 1.44, 39.35], [2.89, 2.88, 39.35], [2.89, 2.88, 37.26], [4.34, 1.44, 37.26], [4.34, 1.43, 35.13], [2.88, 2.88, 35.15], [2.88, 2.87, 33.03], [4.34, 1.42, 33.04], [4.34, 1.45, 30.95], [2.89, 2.89, 31.07], [5.78, 2.89, 41.44], [7.23, 1.44, 41.53], [7.23, 1.44, 39.35], [5.78, 2.88, 39.35], [5.78, 2.88, 37.26], [7.23, 1.44, 37.26], [7.24, 1.42, 35.13], [5.79, 2.88, 35.15], [5.79, 2.87, 33.03], [7.25, 1.42, 33.02], [7.21, 1.46, 30.8], [5.78, 2.89, 31.07], [8.68, 8.68, 41.44], [1.44, 7.23, 41.53], [1.44, 7.23, 39.35], [8.68, 8.68, 39.35], [8.68, 8.68, 37.26], [1.44, 7.23, 37.26], [1.43, 7.24, 35.13], [8.68, 8.68, 35.17], [8.68, 8.68, 32.93], [1.43, 7.24, 33.02], [1.46, 7.21, 30.8], [8.68, 8.68, 30.87], [2.89, 8.68, 41.44], [4.33, 7.23, 41.53], [4.34, 7.23, 39.35], [2.89, 8.68, 39.35], [2.89, 8.68, 37.26], [4.34, 7.23, 37.26], [4.34, 7.23, 35.13], [2.89, 8.68, 35.16], [2.86, 8.68, 32.99], [4.34, 7.25, 33.04], [4.34, 7.21, 30.95], [2.89, 8.68, 30.96], [5.78, 8.68, 41.44], [7.23, 7.23, 41.53], [7.23, 7.23, 39.35], [5.78, 8.68, 39.35], [5.78, 8.68, 37.26], [7.23, 7.23, 37.26], [7.24, 7.24, 35.13], [5.78, 8.68, 35.16], [5.81, 8.68, 32.99], [7.25, 7.24, 33.02], [7.21, 7.21, 30.8], [5.79, 8.68, 30.96], [8.68, 5.78, 41.44], [1.44, 4.33, 41.53], [1.44, 4.33, 39.35], [8.68, 5.78, 39.35], [8.68, 5.78, 37.26], [1.44, 4.33, 37.26], [1.44, 4.33, 35.13], [8.68, 5.78, 35.16], [8.68, 5.81, 32.99], [1.42, 4.33, 33.04], [1.46, 4.33, 30.95], [8.68, 5.78, 30.96], [2.89, 5.78, 41.44], [4.33, 4.33, 41.53], [4.34, 4.33, 39.35], [2.89, 5.78, 39.35], [2.89, 5.78, 37.26], [4.34, 4.33, 37.26], [4.34, 4.33, 35.14], [2.88, 5.79, 35.15], [2.88, 5.79, 33.03], [4.34, 4.33, 33.09], [4.34, 4.33, 30.98], [2.89, 5.78, 31.07], [5.78, 5.78, 41.44], [7.23, 4.33, 41.53], [7.23, 4.33, 39.35], [5.78, 5.78, 39.35], [5.78, 5.78, 37.26], [7.23, 4.33, 37.26], [7.24, 4.33, 35.13], [5.79, 5.79, 35.15], [5.79, 5.79, 33.04], [7.25, 4.33, 33.04], [7.22, 4.33, 30.95], [5.78, 5.77, 31.07]], "largest_force_eV_per_A": 0.077}, "notes_on_the_results": {"warnings": ["Spin–orbit coupling may close or invert PbSe's gap, so its edges may be out by a few tenths of an eV.", "The Fermi level has reached r²SCAN's own conduction band, whose carriers hold it back, so the barriers are less sure. The edges are read just behind the relaxed atoms.", "The comparison with measurements had no search of the whole zone, and took every spin–orbit shift from r²SCAN, so it doesn't test how the edges of PbSe are found here."], "why_null": "Values of electron_barrier_eV, hole_barrier_eV, interface_dipole_eV and other_endings that aren't known to be sound are left out."}, "run_times": ["structure search with the learned potential PET-MAD and D3 (172 atoms): 249 s on 16 vCPUs (AMD EPYC).", "r²SCAN+rVV10 potentials and edges of a bulk crystal in our DFT code (2 atoms): 4 s on 16 vCPUs (AMD EPYC).", "HSE06 band edges of a bulk crystal in our DFT code (2 atoms): 6 s on 16 vCPUs (AMD EPYC).", "r²SCAN+rVV10 relaxation of a slab in our DFT code, 5 runs (64 to 172 atoms): 78 to 585 s each on 16 vCPUs (Intel Xeon).", "r²SCAN+rVV10 single point of a slab in our DFT code, 5 runs (64 to 172 atoms): 47 to 1,467 s each on 16 vCPUs (AMD EPYC, Intel Xeon).", "HSE06 band edges of PbSe, at listed points and over the zone, in our DFT code (2 atoms): 9 s on 16 vCPUs (Intel Xeon).", "HSE06 band edges of PbSe over the zone, without and with spin–orbit coupling, each started from r²SCAN, in our DFT code (2 atoms): 41 s on 16 vCPUs (Intel Xeon)."]}